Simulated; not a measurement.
{"formula": "VRe2Se4", "space_group": "P1", "property": "orbital make-up of the electronic states", "method": {"name": "r²SCAN, with Löwdin's projections of the states", "program": "our DFT code", "known_error": "In our tests on 61 crystals, our DFT code and VASP agreed within 0.05 eV on a centre and 1 point on a share nine times in ten, but another choice of orbitals often changes a share by 10 to 60% of itself, and typically moves a centre by 0.1 eV, or by 0.3 for an early metal's d and 0.7 for a metal's p."}, "notes": ["Our DFT code projects the states on free atoms' orbitals, made orthogonal by Löwdin's method, and our own script averages over energy, so counts and shares are approximate.", "A shell's centre is the mean energy of the middle 80% of its filled states, over all its element's atoms, and its marks are the means around their 10% and 90% points. Its count includes its share of the bonds, so a formally empty shell has one too.", "Energies are from the valence-band top, and states are counted down to −12 eV, or −17 for V 3d and Se 4p. A shell may have gaps between its marks, so its centre is a mean and needn't be a level. Weight in a distant band can pull a mark far out, and the centre too.", "The shares of the highest filled and the lowest empty state are means over any states that are degenerate with them. Those within 0.3 eV can differ, since a flatter band nearby can outweigh that state.", "The rest of the states lies in shells that aren't named, such as most elements' outer s, or in no orbital, as between the atoms. Most metals' empty p shells aren't projected on, so their neighbours' counts and shares take in part of that weight.", "These states are calculated without spin–orbit coupling, which would split Re 5d and Se 4p, and could mix or swap the make-up of the band edges."], "caution": "The crystal's structure or ground state is in some doubt; see the notes after the results.", "values": {"filled_shells": {"V 3d": {"electrons_per_atom": 3.9, "centre_eV": -2.11, "lower_mark_eV": -5.5, "upper_mark_eV": -0.5}, "Re 5d": {"electrons_per_atom": 5.7, "centre_eV": -3.2, "lower_mark_eV": -5.8, "upper_mark_eV": -0.9}, "Se 4p": {"electrons_per_atom": 4.4, "centre_eV": -3.53, "lower_mark_eV": -6.0, "upper_mark_eV": -1.2}}, "shares_within_0.3_eV_of_the_valence_band_top_percent": {"Se 4p": 41, "V 3d": 35, "Re 5d": 22, "the rest": 3}, "shares_within_0.3_eV_of_the_conduction_band_bottom_percent": {"V 3d": 64, "Se 4p": 19, "Re 5d": 13, "the rest": 3}, "shares_of_the_highest_filled_state_percent": {"Se 4p": 52, "V 3d": 35, "Re 5d": 10, "the rest": 2}, "shares_of_the_lowest_empty_state_percent": {"V 3d": 64, "Se 4p": 19, "Re 5d": 12, "the rest": 4}}, "structure": {"cell": {"a": 6.64, "b": 6.694, "c": 6.717, "alpha": 93.59, "beta": 93.91, "gamma": 93.29}, "sites": [["V", "1a", 0, 0, 0], ["V", "1a", 0.14, 0.182, 0.6788], ["Re", "1a", 0.0416, 0.3477, 0.2076], ["Re", "1a", 0.1793, 0.5221, 0.9007], ["Re", "1a", 0.3424, 0.2076, 0.0307], ["Re", "1a", 0.8384, 0.3042, 0.8591], ["Se", "1a", 0.2037, 0.0324, 0.3221], ["Se", "1a", 0.3113, 0.8835, 0.8142], ["Se", "1a", 0.3773, 0.5428, 0.2326], ["Se", "1a", 0.4674, 0.3759, 0.7204], ["Se", "1a", 0.7134, 0.1326, 0.1702], ["Se", "1a", 0.8189, 0.9706, 0.6661], ["Se", "1a", 0.8635, 0.6355, 0.0679], ["Se", "1a", 0.9652, 0.4918, 0.5703]], "relaxed_in": "r²SCAN", "starting_structure": "a guess, made by putting other elements into another crystal's structure, and relaxing or resizing it with learned potentials"}, "ground_state": {"method": "r²SCAN", "program": "our DFT code", "energy_above_hull_meV_per_atom": 53, "magnetic_order": "none"}, "notes_on_the_results": {"notes": ["The remaining notes are on the crystal's structure and ground state.", "In r²SCAN, a gap as narrow as this crystal's is often half the real one, or less.", "Spin–orbit coupling takes the ground state's density of states at the Fermi level from 0.00 to 0.06 per eV per atom."]}, "run_times": {"this_property": ["Our DFT code, r²SCAN single point with density of states (14 atoms, 6×6×6 k-mesh, 9×9×9 k-mesh for the density of states): 5.8 min on 16 vCPUs (Intel Xeon)."]}}